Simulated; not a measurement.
{"formula": "FrCuF3", "space_group": "P4/mbm", "property": "magnetic ground state among collinear orders", "method": {"name": "r²SCAN", "program": "dft", "known_error": "On insulators without a U in our tests, it told rightly whether a magnet has a net moment or is an antiferromagnet in 124 of 135, missed measured ordered moments by 0.4 μB on average, and gave an order to 9 of 22 that really have none."}, "notes": ["The moments are spins alone, and a site's is that within a sphere whose radius is about 0.4 of its atom's shortest bond.", "A label such as F2 counts that element's sites, in the structure's order.", "The values with spin–orbit coupling rest on a further run, with no atom moved and the spins started along c. All the others leave it out.", "Nearly all the compounds of Fr from which the hull is built are copies of like elements' compounds, so a missing competing phase is likelier than usual."], "caution": "Some of these results are doubtful; see the notes after them.", "values": {"magnetic_order": "antiferromagnetic", "kind_of_order_is_decided_in_this_method": true, "net_moment_μB_per_formula_unit": 0.0, "site_moments_μB": {"Cu": [0.7, -0.7], "F2": [0.06, -0.06]}, "with_spin_orbit": {"sizes_of_spin_moments_μB": {"Cu": 0.7}}, "without_it_on_the_same_k_points": {"sizes_of_spin_moments_μB": {"Cu": 0.7}}, "list_of_orders": [{"order": "the ground state's order (spins opposed in all of the Cu–Cu pairs at 3.97 Å, none at 4.69 Å and none at 6.63 Å)", "energy_meV_per_magnetic_atom": -76}, {"order": "spins opposed in all of the Cu–Cu pairs at 3.97 Å, half at 4.69 Å and half at 6.63 Å", "energy_meV_per_magnetic_atom": -75}, {"order": "spins opposed in all of the Cu–Cu pairs at 3.97 Å, half at 4.69 Å and all at 6.63 Å", "energy_meV_per_magnetic_atom": -75}, {"order": "spins opposed in all of the Cu–Cu pairs at 3.97 Å, all at 4.69 Å and none at 6.63 Å", "energy_meV_per_magnetic_atom": -74}, {"order": "parallel spins", "energy_meV_per_magnetic_atom": 0}]}, "structure": {"cell": {"a": 6.66, "c": 3.947}, "sites": [["Fr", "2a", 0, 0, 0], ["Cu", "2c", 0, 0.5, 0.5], ["F", "2d", 0, 0.5, 0], ["F", "4h", 0.1956, 0.6956, 0.5]], "relaxed_in": "r²SCAN", "starting_structure": "a guess, made by putting other elements into another crystal's structure, with its cell estimated from like compounds, by learned potentials and a fit to DFT's volumes"}, "ground_state": {"method": "r²SCAN", "program": "dft", "energy_above_hull_meV_per_atom": 10}, "notes_on_the_results": {"notes": ["By their coarse meshes of k-points, the list's energies can be several meV off.", "Spins are opposed in all of the Cu–Cu pairs at 3.95 Å and in none at 4.71 Å. The spins form alternating (001) layers, 3.9 Å apart. The pairs that F bridges at over 140° are Cu–F–Cu at 3.95 Å (180°), all opposed.", "This is the lowest state found from nine collinear starts. The list's distances and energies, per Cu, are from rougher runs with fewer k-points, on the structure relaxed from parallel spins. With the two compared states relaxed and with the full k-points, this state lies 78 meV per Cu below parallel spins. The list leaves out further states, from +0.8 up.", "Without a U, the gap in r²SCAN of a compound with moments on an open d shell can be several times too narrow."]}}